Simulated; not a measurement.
{"property": "how strain changes a point defect's energies", "host": "monoclinic ZrO2", "formula": "ZrO2", "defect": "Pd on a site of Zr", "symbol": "Pd_Zr", "method": "Plane-wave PAW DFT, in a supercell of 144 sites with one k-point away from Γ, Gaussian smearing of 0.01 eV and no symmetry, at 0 K and without vibrations, dispersion or spin–orbit coupling. Each charge starts from its own lowest site, structure and spin, which a search of many sites, rebonded shapes and random moves had found in r²SCAN and HSE06, without strain. HSE06 relaxed the atoms to 0.005 eV/Å without strain, and to 0.01 at each strain of the series. DD-r²SCAN and r²SCAN each moved the atoms again, without strain. Each method has its own lattice and elastic constants, and its cutoff's middle is 510 eV in HSE06, 570 eV in DD-r²SCAN and 570 eV in r²SCAN. DD-r²SCAN is a dielectric-dependent global hybrid on r²SCAN, whose 20.6% of exact exchange is the inverse of r²SCAN's optical permittivity. Each relaxed cell was searched for lower electronic states, with an open shell's net spin held. A strained one starts from the unstrained structure and magnetic order, so another form may come lower under strain. Dipoles come from the stress less the perfect supercell's, averaged over the defect's own symmetry. Charged formation energies have Kumagai and Oba's correction, with r²SCAN's static permittivity and its slope in the strain. Their dipoles take the band edge's own slope, in place of the program's estimated offset.", "known_error": "Against measurements, and as a share of their mean size, HSE06 missed the volumes of 12 dopants in Si, Ge, GaAs and diamond by 20% on average, the pressure shifts of 16 levels in Si, Ge, GaAs and InP by 19%, and the traceless dipoles of 6 defects in Si and diamond by 26%, with every clear sign right. Most of those levels' shifts are largely the band's own. No other host was checked, and so no oxide or nitride.", "definitions": "Strain and stress are positive in tension. The conventional cell's a lies along x and its b in the plane of x and y, and tensors are listed as xx, yy, zz, yz, xz and xy. The elastic dipole is minus the formation energy's slope in the strain, with the atoms' chemical potentials fixed. The relaxation volume is that energy's slope in the pressure, where 1 Å³ is 6.24 meV/GPa. It's the crystal's change of volume at a fixed number of sites. An atom's listed neighbours are only its nearest, and may leave out bonds that are over about a tenth longer. A charged defect's values depend on where its electrons go, and have the Fermi level tied to the valence band's top unless they name the conduction band. Where a strain splits either edge, dipoles and slopes take its mean, while the series takes the highest valence state and the lowest conduction one. Under biaxial strain the crystal is a film on the named plane with a free face, and under uniaxial stress a bar along the named direction with free sides, both by linear elasticity. The values hold only for the printed form and its copies under the host's symmetry. Any form on an unlike site or along an unlike bond wasn't strained, though it can lie close in energy and have slopes of the other sign.", "notes": ["By the search it can also take the charge -4, -3, +1 and +2, at which it wasn't strained.", "All the methods share a supercell and k-point that needn't have the host's symmetry. Where an unpaired electron has nearly equal orbitals to choose from, that can pick one or turn the dipole."], "host_crystal": {"space_group": "P2_1/c", "a_b_c_Å": {"HSE06": [5.15, 5.197, 5.323], "DD-r²SCAN": [5.135, 5.199, 5.305], "r²SCAN": [5.153, 5.225, 5.33]}, "β_in_HSE06_degrees": 99.6, "volume_per_atom_Å3": {"HSE06": 11.71, "DD-r²SCAN": 11.65, "r²SCAN": 11.8}, "bulk_modulus_GPa": {"HSE06": 203, "DD-r²SCAN": 185, "r²SCAN": 176}, "elastic_constants_in_HSE06_GPa": {"C11": 344, "C12": 177, "C13": 107, "C15": 45, "C22": 393, "C23": 170, "C25": -6, "C33": 293, "C35": 1, "C44": 87, "C46": -10, "C55": 92, "C66": 130}, "band_gap_eV": {"HSE06": 5.3, "DD-r²SCAN": 6.02, "r²SCAN": 4.15}, "gap_under_pressure_meV_per_GPa": {"HSE06": -3.6, "DD-r²SCAN": 1.9, "r²SCAN": 0.8}, "dipole_to_add_per_unit_charge_for_the_conduction_band_in_HSE06_eV": [0.1, 3.7, -3.5, 0.0, -2.1, 0.0]}, "states": [{"charge": 0, "net_spin_μB": 0, "structure_in_HSE06": {"point_group_within_0.1_Å": "1", "in_words": "One Pd has 6 O at 1.93 to 2.15 Å, and lies 0.31 Å from a site of Zr, which in the perfect crystal has 7 neighbours at a mean 2.15 Å. The host's other largest moves are O by 0.33 Å.", "nearest_atoms_Å": ["Pd 0.00 0.00 0.00", "O -1.67 0.99 -0.05", "O -0.70 -0.79 -1.62", "O 1.10 1.41 -0.96", "O -1.00 -1.49 0.95", "O 1.60 -1.17 -0.64", "O 0.75 1.20 1.61", "O 1.39 -1.35 2.12"]}, "Bader_charges_and_volumes_in_HSE06": "Pd +1.58 e and 11.1 Å³; the perfect host's O -1.36 e and 12.7 Å³; the perfect host's Zr +2.73 e and 9.8 Å³", "elastic_dipole_eV": {"HSE06": [-2.3, -7.9, -0.8, -0.6, 2.8, -5.8], "DD-r²SCAN": [-2.1, -8.6, -0.2, -0.7, 2.6, -5.9], "r²SCAN": [-1.1, -7.2, 0.3, -0.6, 2.5, -5.5]}, "relaxation_volume_Å3": {"HSE06": -2.3, "DD-r²SCAN": -1.6, "r²SCAN": -1.0}, "slopes_of_the_formation_energy": {"meV_per_%_of_biaxial_strain": {"(0 0 1)": {"HSE06": 106, "DD-r²SCAN": 114, "r²SCAN": 95}}, "meV_per_%_of_strain_under_uniaxial_stress": {"[1 0 0]": {"HSE06": 4, "DD-r²SCAN": -3, "r²SCAN": -6}}}}, {"charge": -1, "net_spin_μB": 1, "structure_in_HSE06": {"point_group_within_0.04_Å": "1", "in_words": "One Pd has 2 O at 1.96 to 1.97 Å and 4 O at 2.14 to 2.24 Å, and lies 0.31 Å from a site of Zr, which in the perfect crystal has 7 neighbours at a mean 2.15 Å. The largest moments, in μB, are 0.65 on Pd, 0.12 on O and 0.10 on O.", "nearest_atoms_Å": ["Pd 0.00 0.00 0.00", "O -1.70 0.98 -0.06", "O -0.71 -0.83 -1.63", "O 1.64 -1.20 -0.69", "O 0.77 1.24 1.61", "O -1.09 -1.66 1.01", "O 1.27 1.52 -1.04"]}, "Bader_charges_and_volumes_in_HSE06": "Pd +1.37 e and 12.4 Å³", "elastic_dipole_eV": {"HSE06": [6.0, -0.3, 0.8, -2.5, 0.2, -1.9], "DD-r²SCAN": [6.7, -0.8, 2.4, -2.6, -0.2, -1.9], "r²SCAN": [6.8, -0.3, 2.6, -2.3, 0.0, -1.9]}, "relaxation_volume_Å3": {"HSE06": 2.1, "DD-r²SCAN": 3.7, "r²SCAN": 4.0}, "relaxation_volume_with_the_Fermi_level_at_the_conduction_band_Å3": {"HSE06": 2.7, "DD-r²SCAN": 3.4, "r²SCAN": 3.8}, "slopes_of_the_formation_energy": {"meV_per_%_of_biaxial_strain": {"(0 0 1)": {"HSE06": -48, "DD-r²SCAN": -36, "r²SCAN": -40}}, "meV_per_%_of_strain_under_uniaxial_stress": {"[1 0 0]": {"HSE06": -59, "DD-r²SCAN": -71, "r²SCAN": -68}}}}, {"charge": -2, "net_spin_μB": 0, "structure_in_HSE06": {"point_group_within_0.1_Å": "1", "in_words": "One Pd has 4 O at 1.96 to 2.03 Å, and lies 0.80 Å from a site of Zr, which in the perfect crystal has 7 neighbours at a mean 2.15 Å.", "nearest_atoms_Å": ["Pd 0.00 0.00 0.00", "O -0.90 -1.74 -0.08", "O 1.01 1.57 0.72", "O -1.50 0.97 -0.93", "O 1.44 -1.09 0.94"]}, "Bader_charges_and_volumes_in_HSE06": "Pd +0.98 e and 14.9 Å³", "elastic_dipole_eV": {"HSE06": [9.4, 10.4, -0.8, 1.8, -2.9, 3.1], "DD-r²SCAN": [9.4, 9.2, 0.4, 1.7, -2.8, 3.0], "r²SCAN": [9.0, 8.5, 0.5, 1.8, -2.7, 2.8]}, "relaxation_volume_Å3": {"HSE06": 4.2, "DD-r²SCAN": 4.5, "r²SCAN": 4.6}, "relaxation_volume_with_the_Fermi_level_at_the_conduction_band_Å3": {"HSE06": 5.3, "DD-r²SCAN": 3.8, "r²SCAN": 4.3}, "slopes_of_the_formation_energy": {"meV_per_%_of_biaxial_strain": {"(0 0 1)": {"HSE06": -217, "DD-r²SCAN": -191, "r²SCAN": -180}}, "meV_per_%_of_strain_under_uniaxial_stress": {"[1 0 0]": {"HSE06": -68, "DD-r²SCAN": -68, "r²SCAN": -68}}}}], "levels": [{"transition": "(0/-1)", "above_the_valence_band_eV": {"HSE06": 2.31, "DD-r²SCAN": 2.61, "r²SCAN": 1.77}, "growth_of_its_distance_from_the_valence_band_meV_per_GPa": {"HSE06": 27, "DD-r²SCAN": 33, "r²SCAN": 31}, "growth_of_its_distance_from_the_conduction_band_meV_per_GPa": {"HSE06": -31, "DD-r²SCAN": -31, "r²SCAN": -30}}, {"transition": "(-1/-2)", "above_the_valence_band_eV": {"HSE06": 2.37, "DD-r²SCAN": 2.81, "r²SCAN": 1.8}, "growth_of_its_distance_from_the_valence_band_meV_per_GPa": {"HSE06": 13, "DD-r²SCAN": 5, "r²SCAN": 4}, "growth_of_its_distance_from_the_conduction_band_meV_per_GPa": {"HSE06": -16, "DD-r²SCAN": -3, "r²SCAN": -3}}], "agreement_of_the_methods": "Each of the defect's volumes and slopes has 3 methods. Of the 14 that aren't close to zero, they agree on every sign, and their range is a median 22% of the largest size. They agree on the order of the charges' volumes.", "series_in_HSE06": {"hydrostatic_pressure": {"volume_change_%": [-1.5, 0.0, 1.5], "pressure_GPa": [2.91, 0.0, -3.05], "band_gap_eV": [5.294, 5.296, 5.311], "charge_0": {"change_in_formation_energy_meV": [-37, 0, 44], "mean_distance_from_Pd_to_its_6_nearest_O_Å": [2.019, 2.026, 2.034]}, "charge_-1": {"change_in_formation_energy_meV": [52, 0, -33], "mean_distance_from_Pd_to_its_4_nearest_O_Å": [2.057, 2.062, 2.067]}, "charge_-2": {"change_in_formation_energy_meV": [85, 0, -81], "mean_distance_from_Pd_to_its_4_nearest_O_Å": [1.997, 2.003, 2.009]}, "(0/-1)_above_the_valence_band_eV": [2.395, 2.305, 2.228], "(-1/-2)_above_the_valence_band_eV": [2.399, 2.367, 2.319]}, "biaxial_strain_on_(0 0 1)": {"strain_%": [-2.0, -1.0, 0.0, 1.0, 2.0], "stress_GPa": [-8.19, -4.09, 0.0, 3.97, 7.74], "volume_change_per_unit_strain": 1.05, "band_gap_eV": [5.553, 5.396, 5.296, 5.226, 5.17], "rise_of_the_valence_top_beyond_its_mean_slope_meV": [-42, -12, 0, -10, -36], "charge_0": {"change_in_formation_energy_meV": [-226, -112, 0, 99, 182], "mean_distance_from_Pd_to_its_6_nearest_O_Å": [2.006, 2.016, 2.026, 2.036, 2.044]}, "charge_-1": {"change_in_formation_energy_meV": [106, 51, 0, -48, -99], "mean_distance_from_Pd_to_its_4_nearest_O_Å": [2.046, 2.054, 2.062, 2.068, 2.073]}, "charge_-2": {"change_in_formation_energy_meV": [534, 243, 0, -199, -366], "mean_distance_from_Pd_to_its_4_nearest_O_Å": [1.985, 1.994, 2.003, 2.013, 2.023]}, "(0/-1)_above_the_valence_band_eV": [2.637, 2.468, 2.305, 2.158, 2.025], "(-1/-2)_above_the_valence_band_eV": [2.795, 2.559, 2.367, 2.216, 2.1]}, "uniaxial_stress_along_[1 0 0]": {"strain_%": [-1.0, 0.0, 1.0], "stress_GPa": [-2.3, 0.0, 2.43], "volume_change_per_unit_strain": 0.47, "band_gap_eV": [5.296, 5.296, 5.285], "charge_0": {"change_in_formation_energy_meV": [-3, 0, 5], "mean_distance_from_Pd_to_its_6_nearest_O_Å": [2.024, 2.026, 2.028]}, "charge_-1": {"change_in_formation_energy_meV": [59, 0, -58], "mean_distance_from_Pd_to_its_4_nearest_O_Å": [2.062, 2.062, 2.064]}, "charge_-2": {"change_in_formation_energy_meV": [64, 0, -75], "mean_distance_from_Pd_to_its_4_nearest_O_Å": [2.001, 2.003, 2.004]}, "(0/-1)_above_the_valence_band_eV": [2.367, 2.305, 2.242], "(-1/-2)_above_the_valence_band_eV": [2.372, 2.367, 2.351]}}, "run_times": ["HSE06 relaxation and search for lower states of the perfect supercell, in the DFT code (144 atoms): 37 s on one H200.", "HSE06 relaxation and search for lower states, in the DFT code, 3 runs (144 atoms): 39 to 53 s each on one H100.", "HSE06 relaxations and searches for lower states under strain of the perfect supercell, in the DFT code, 2 runs (144 atoms): 54 to 107 s each on one H100.", "HSE06 relaxations and searches for lower states under strain of the perfect supercell, in the DFT code (144 atoms): 51 s on one H200.", "HSE06 relaxations and searches for lower states under strain, in the DFT code, 3 runs (144 atoms): 221 to 300 s each on one H100.", "DD-r²SCAN relaxation and search for lower states of the perfect supercell, in the DFT code (144 atoms): 49 s on one H200.", "DD-r²SCAN relaxation and search for lower states, in the DFT code, 3 runs (144 atoms): 48 to 62 s each on one H100.", "r²SCAN relaxation and search for lower states of the perfect supercell, in the DFT code (144 atoms): 147 s on 8 vCPUs (AMD EPYC).", "r²SCAN relaxation and search for lower states, in the DFT code, 3 runs (144 atoms): 239 to 623 s each on 8 vCPUs (AMD EPYC, Intel Xeon)."]}